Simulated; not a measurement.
{"formula": "NbVS5", "space_group": "P2_1/m", "property": "orbital make-up of the electronic states", "method": {"name": "r²SCAN+rVV10, with Löwdin's projections of the states", "program": "our DFT code", "known_error": "In our tests on 61 crystals, our DFT code and VASP agreed within 0.05 eV on a centre and 1 point on a share nine times in ten, but another choice of orbitals often changes a share by 10 to 60% of itself, and typically moves a centre by 0.1 eV, or by 0.3 for an early metal's d and 0.7 for a metal's p."}, "notes": ["Our DFT code projects the states on free atoms' orbitals, made orthogonal by Löwdin's method, and our own script averages over energy, so counts and shares are approximate.", "A shell's centre is the mean energy of the middle 80% of its filled states, over all its element's atoms, and its marks are the means around their 10% and 90% points. Its count includes its share of the bonds, so a formally empty shell has one too.", "Energies are from the Fermi level, and states are counted down to −17 eV. A shell may have gaps between its marks, so its centre is a mean and needn't be a level. Weight in a distant band can pull a mark far out, and the centre too.", "Densities of states are of both spins, and are converged to about 5%, except beside narrow peaks and in dips. Those at the Fermi level are averaged over about 0.1 eV, so beside a steep edge they take in its tail.", "The rest of the states lies in shells that aren't named, such as most elements' outer s, or in no orbital, as between the atoms. Most metals' empty p shells aren't projected on, so their neighbours' counts and shares take in part of that weight.", "The remaining notes are on the crystal's structure and ground state.", "Without a U, r²SCAN+rVV10 can turn an insulating sulfide or selenide with moments into a metal, as r²SCAN did GaV₄S₈ in our tests, though most such metals had no gap in HSE06 either.", "r²SCAN+rVV10 can give a metal moments that are too large, or that the real one lacks, and can choose the wrong order."], "caution": "The crystal's structure or ground state is in some doubt; see the notes after the results.", "values": {"filled_shells": {"Nb 4d": {"electrons_per_atom": 4.0, "centre_eV": null, "lower_mark_eV": null, "upper_mark_eV": -1.1}, "V 3d": {"electrons_per_atom": 3.7, "centre_eV": -2.59, "lower_mark_eV": -6.3, "upper_mark_eV": -0.4}, "S 3p": {"electrons_per_atom": 4.4, "centre_eV": -3.93, "lower_mark_eV": -6.4, "upper_mark_eV": -1.7}}, "states_at_the_fermi_level_per_eV_per_atom": 0.27, "mean_states_per_eV_per_atom_in_ranges_from_the_fermi_level": {"−1.5 to 0 eV": 0.31, "−0.3 to 0 eV": 0.26, "0 to 0.3 eV": 0.27, "0 to 1.5 eV": 0.43}, "shares_at_the_fermi_level_percent": {"V 3d": 53, "S 3p": 23, "Nb 4d": 21, "the rest": 3}, "states_at_the_fermi_level_per_eV_per_atom_of_its_element": {"Nb 4d": 0.4, "V 3d": 1.0, "S 3p": 0.088}}, "structure": {"cell": {"a": 8.802, "b": 3.348, "c": 9.905, "beta": 114.95}, "sites": [["Nb", "2e", 0.2225, 0.25, 0.1373], ["V", "2e", 0.9339, 0.25, 0.5942], ["S", "2e", 0.2632, 0.25, 0.4103], ["S", "2e", 0.5412, 0.25, 0.7545], ["S", "2e", 0.6584, 0.25, 0.9825], ["S", "2e", 0.8523, 0.25, 0.3427], ["S", "2e", 0.9891, 0.25, 0.8647]], "relaxed_in": "r²SCAN+rVV10", "starting_structure": "a guess, made by putting other elements into another crystal's structure, and relaxing or resizing it with learned potentials"}, "ground_state": {"method": "r²SCAN+rVV10", "program": "our DFT code", "energy_above_hull_meV_per_atom": 0, "magnetic_order": "ferromagnetic", "kind_of_order_is_decided_in_this_method": false}, "notes_on_the_results": {"notes": ["Part of Nb 4d lies far down, among the s bands, which pull its lower mark down to −10.6 eV, and can pull its centre too, which comes out at −4.18 eV, so neither is given as a value.", "Within 1.5 eV of the Fermi level the density of states, per eV and atom and averaged over about 0.1 eV, is highest (0.87) at the upper end of that range. Within 1.5 eV of the Fermi level it is lowest (0.14) at +0.45 eV.", "The remaining notes are on the crystal's structure and ground state.", "The magnetic order is undecided, since the lowest states are too close to rank with confidence."]}, "run_times": {"this_property": ["Our DFT code, r²SCAN+rVV10 single point with density of states (14 atoms, 220 k-points, 1,440-point k-mesh for the density of states, spin-polarised): 1.9 min on 16 vCPUs (AMD EPYC)."]}}